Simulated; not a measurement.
{"formula": "NaMnS2", "space_group": "Pmn2_1", "property": "orbital make-up of the electronic states", "method": {"name": "r²SCAN, with Löwdin's projections of the states", "program": "our DFT code", "known_error": "In our tests on 61 crystals, our DFT code and VASP agreed within 0.05 eV on a centre and 1 point on a share nine times in ten, but another choice of orbitals often changes a share by 10 to 60% of itself, and typically moves a centre by 0.1 eV, or by 0.3 for an early metal's d and 0.7 for a metal's p."}, "notes": ["Our DFT code projects the states on free atoms' orbitals, made orthogonal by Löwdin's method, and our own script averages over energy, so counts and shares are approximate.", "A shell's centre is the mean energy of the middle 80% of its filled states, over all its element's atoms, and its marks are the means around their 10% and 90% points. Its count includes its share of the bonds, so a formally empty shell has one too.", "Energies are from the valence-band top, and states are counted down to −12 eV, or −17 for S 3p. A shell may have gaps between its marks, so its centre is a mean and needn't be a level. Weight in a distant band can pull a mark far out, and the centre too.", "The shares of the highest filled and the lowest empty state are means over any states that are degenerate with them. Those within 0.3 eV can differ, since a flatter band nearby can outweigh that state.", "The rest of the states lies in shells that aren't named, such as most elements' outer s, or in no orbital, as between the atoms. Most metals' empty p shells aren't projected on, so their neighbours' counts and shares take in part of that weight.", "The remaining notes are on the crystal's structure and ground state.", "r²SCAN can choose the wrong magnetic order, or give one to a crystal that really has none."], "caution": "The crystal's structure or ground state is in some doubt; see the notes after the results.", "structure": {"cell": {"a": 3.44, "b": 7.659, "c": 5.774}, "sites": [["Na", "2a", 0, 0.1265, 0], ["Mn", "2a", 0, 0.6213, 0.0092], ["S", "2a", 0, 0.1698, 0.4937], ["S", "2a", 0, 0.5841, 0.4512]], "relaxed_in": "r²SCAN", "starting_structure": "a guess, made by putting other elements into another crystal's structure, and relaxing or resizing it with learned potentials"}, "values": {"filled_shells": {"Mn 3d": {"electrons_per_atom": 5.2, "centre_eV": -3.1, "lower_mark_eV": -4.6, "upper_mark_eV": -1.3}, "S 3p": {"electrons_per_atom": 5.0, "centre_eV": -2.76, "lower_mark_eV": -4.7, "upper_mark_eV": -1.0}}, "shares_within_0.3_eV_of_the_valence_band_top_percent": {"S 3p": 69, "Mn 3d": 28, "the rest": 3}, "shares_within_0.3_eV_of_the_conduction_band_bottom_percent": {"S 3p": 51, "Mn 3d": 39, "the rest": 11}, "shares_of_the_highest_filled_state_percent": {"S 3p": 69, "Mn 3d": 29, "the rest": 3}, "shares_of_the_lowest_empty_state_percent": {"S 3p": 45, "Mn 3d": 40, "the rest": 16}}, "ground_state": {"method": "r²SCAN", "program": "our DFT code", "energy_above_hull_meV_per_atom": 0, "magnetic_order": "antiferromagnetic"}, "notes_on_the_results": {"notes": ["The remaining notes are on the crystal's structure and ground state.", "Without a U, the gap in r²SCAN of a compound with moments on an open d shell can be several times too narrow."]}, "run_times": {"this_property": ["Our DFT code, r²SCAN single point with density of states (16 atoms, 100 k-points, 800-point k-mesh for the density of states, spin-polarised): 2.1 min on 16 vCPUs (Intel Xeon)."]}}